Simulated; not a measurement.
{"material": "Fm-3m MnS(100) on Pna2₁ ZnSiN₂(010)", "family": "junctions of semiconductors and insulators", "design": {"substrate": "ZnSiN2", "film": "MnS", "fit": 1}, "method": "One abrupt interface between two stoichiometric slabs in vacuum, at 0 K, with the film strained to the substrate. Indices are on the axes of each space group's standard setting. Each crystal was relaxed beforehand in r²SCAN+rVV10 in VASP. The learned potential PET-MAD ranked its faces and endings, and with D3 chose the arrangement, and but for magnetic metals and some other magnets set the film's thinning and inner displacements and each slab's far face, which DFT holds as they are. r²SCAN+rVV10 in our DFT code (PAW, 480 eV, dipole correction) relaxed up to 6 Å on each side of the interface, and the same atoms of each slab alone, for up to three pairs of endings. The values are those of the pair with the highest work of separation less the cost of its two cuts, which is the potential's less what the bare slabs gain in DFT. Band edges are those of the unstrained bulk crystals in HSE06, plus any spin–orbit shift from r²SCAN in VASP, lined up by the atoms' potentials in each slab's middle, and followed to the interface along any field there.", "check_against_measurements": {"summary": "The valence offsets were compared with published measurements on 103 pairs, whatever face was measured, and the conduction offsets on 40, many of them derived from measured gaps. They were 0.91 and 0.93 eV off (root mean square). Half of the valence offsets were within 0.38 eV, but 19 missed by over 1 eV, and the worst by 3.9 eV. Sorted afterwards, those with a face that is said to be made neutral by a partly filled plane, or with a warning of a field, did no better than predicting no change, and those with a gap of over 6 eV were about 1.2 eV off. The work and the dipole are unchecked. About a fifth of the library was added after this comparison: most of its magnets, ordered alloys and semimetals, every crystal of over 24 atoms, and those with Pr, Nd or a noble gas.", "properties": {"valence offset": {"bar": "missed, with a mean error in a change of 0.92 eV, against a bar of 0.35 and 1.76 for predicting no change", "least_change_taken_as_resolved": "0.95 eV"}, "conduction offset": {"bar": "missed, with a mean error in a change of 0.70 eV, against a bar of 0.35 and 1.42 for predicting no change", "least_change_taken_as_resolved": "0.95 eV"}}}, "known_limit": "Our DFT code often warns that a k-mesh, which is shifted off Γ, lacks the crystal's symmetry. For 107 bulk crystals with that warning, the HSE06 gaps were within 0.1 eV of VASP's. Its effect on the slabs is untested.", "warnings": ["HSE06 can miss a magnet's gap by over 1 eV. It makes those of iron(III)'s and chromium(III)'s oxides too wide, and those of manganese(II)'s compounds too narrow.", "Nothing tests how far the two crystals would react in time, or whether this interface could be grown. Other faces, endings or oxygen contents can give very different values."], "substrate": {"formula": "ZnSiN2", "space_group": "Pna2_1", "lattice_lengths_A": [5.229, 6.244, 5.019], "face": "(010)", "cells_in_the_ending": 1, "outer_planes_before_relaxing": "ZnSiN, N at 0.3 Å, ZnSiN at 1.7 Å, N at 1.9 Å", "on_the_relaxed_bare_face": "each element's outermost atom lies at a depth of 0.0 Å for N, 0.3 Å for Zn and 0.5 Å for Si", "hse06_gap_eV": 4.88, "r2scan_rvv10_gap_without_spin_orbit_coupling_eV": 3.86, "spin_orbit_coupling_included": true, "bare_ionisation_energy_eV": 7.28, "bare_electron_affinity_eV": 2.4}, "film": {"formula": "MnS", "space_group": "Fm-3m", "lattice_lengths_A": [5.145, 5.145, 5.145], "face": "(100)", "cells_in_the_ending": 1, "outer_planes_before_relaxing": "Mn₂S₂, Mn₂S₂ at 2.6 Å", "on_the_relaxed_bare_face": "each element's outermost atom lies at a depth of 0.0 Å for S and 0.2 Å for Mn", "space_group_note": "The group is that without the spins. The cell was relaxed in a magnetic order of lower symmetry.", "note": "The lattice lengths are the unstrained crystal's, and the bare levels the strained film's.", "hse06_gap_eV": 2.82, "r2scan_rvv10_gap_without_spin_orbit_coupling_eV": 1.64, "spin_orbit_coupling_included": false, "bare_ionisation_energy_eV": 5.34, "bare_electron_affinity_eV": 2.52}, "fit": "2 cells of MnS(100) on 2 of ZnSiN₂(010), with [011] along [101], in 52.5 Å² and 152 atoms; the film is strained by +1.6% and −2.5% in the plane and +0.5% along its normal", "values": {"valence_offset_eV": 1.13, "conduction_offset_eV": -0.93, "work_of_separation_J_per_m2": 2.05, "shortest_distance_across_A": 2.05, "interface_dipole_eV": -0.81, "alignment": "straddling (type I), with the lower conduction edge in MnS and the higher valence edge in MnS"}, "standard_errors": {}, "definitions": {"valence_offset_eV": "The film's valence edge less the substrate's.", "conduction_offset_eV": "The film's conduction edge less the substrate's.", "work_of_separation_J_per_m2": "The energy to part the interface into two relaxed slabs, with the film still strained.", "shortest_distance_across_A": "The shortest distance between an atom of the substrate and one of the film.", "interface_dipole_eV": "How far joining raises the film's levels against the substrate's, from where a common vacuum level puts them."}, "search": ["the learned potential PET-MAD, with D3's dispersion, relaxed 32 placings of 2 pairs of endings, and has a work of separation of 2.16 J/m² for this one", "ZnSiN₂ ends, before relaxing and in one cell of its face, in ZnSiN, N at 0.3 Å, ZnSiN at 1.7 Å, N at 1.9 Å", "MnS ends, before relaxing and in one cell of its face, in Mn₂S₂, Mn₂S₂ at 2.6 Å", "the potential has no spin, and was given Mg in place of Mn"], "other_endings": ["in the same DFT with ZnSiN₂ ending in another arrangement of the same planes, which ranks 0.08 J/m² behind: valence offset +1.11 eV, conduction offset −0.95 eV, dipole −0.80 eV and work of separation 2.06 J/m², with a bare ionisation energy of 7.25 eV for ZnSiN₂ and Mn–N nearest across (its joined cell's furthest atom, of S, moved 0.19 Å)"], "bonding": "shortest distance across 2.05 Å (Mn–N, the film's atom first); contacts within 1.17 times their covalent radii and 0.7 Å of both atoms' shortest: Mn–N 7.6 per nm² at 2.05–2.18 Å, S–Si 3.8 per nm² at 2.27 Å, S–Zn 3.8 per nm² at 2.38 Å", "magnetism": ["bulk MnS is antiferromagnetic, with 4.3 µB on Mn, which came lowest from 3 collinear starts in VASP's r²SCAN before it was relaxed, by 76 meV for each magnetic atom; longer and non-collinear orders weren't tried, and the real crystal's may differ", "in our DFT code's spheres, which differ from VASP's, its magnetic atoms nearest the interface have 3.9 to 4.0 µB on Mn, against 4.2 µB on Mn at the bare face; inside the slab they have 4.2 µB on Mn", "MnS's cells are counted as magnetic ones, and its slab's moments needn't cancel", "with spins started as in the bulk, the joined cell has 0.0 µB, and its parts 0.0"], "moments_of_the_structures_atoms_bohr_magnetons": [0.0, -0.0, 0.0, -0.0, -0.0, 0.0, 0.0, 0.0, 0.0, 0.0, 0.0, -0.0, -0.0, 0.0, 0.0, -0.0, 0.0, 0.0, -0.0, 0.0, -0.0, -0.0, 0.0, -0.0, 0.0, 0.0, 0.0, -0.0, -0.0, -0.0, 0.0, -0.0, 0.0, 0.0, -0.0, 0.0, -0.0, 0.0, 0.0, -0.0, 0.0, 0.0, 0.0, -0.0, -0.02, -0.0, -0.0, -0.03, 0.0, -0.0, 0.0, -0.0, -0.0, 0.0, 0.0, 0.0, -0.0, 0.0, 0.0, -0.0, 0.0, 0.0, 0.0, 0.0, -0.0, -0.0, 0.0, -0.0, 0.0, 0.0, 0.0, 0.0, -0.0, -0.0, -0.0, 0.0, 0.0, 0.0, -0.0, 0.0, -0.0, -0.0, 0.0, -0.0, 0.0, -0.0, -0.0, 0.0, -0.0, -0.0, -0.0, 0.0, 0.02, 0.0, 0.0, 0.03, 4.28, 0.02, -4.28, -0.03, 4.26, -0.01, -4.27, 0.01, 4.25, 0.0, -4.25, -0.0, 4.25, -0.0, -4.25, 0.0, 4.25, -0.0, -4.25, -0.0, 4.24, -0.01, -4.26, 0.01, 3.86, -0.01, -4.04, 0.02, 4.28, 0.02, -4.28, -0.03, 4.27, -0.01, -4.27, 0.01, 4.25, 0.0, -4.25, -0.0, 4.25, -0.0, -4.25, 0.0, 4.25, 0.0, -4.25, 0.0, 4.26, -0.01, -4.24, 0.01, 4.04, -0.02, -3.86, 0.01], "structure": {"cell_A": [[5.019, 5.229, 0.0], [-5.019, 5.229, 0.0], [0.0, 0.0, 50.4]], "symbols": "N Si Zn N N Zn Si N N Si Zn N N Zn Si N N Si Zn N N Zn Si N N Si Zn N N Zn Si N N Si Zn N N Zn Si N N Si Zn N N Zn Si N N Si Zn N N Zn Si N N Si Zn N N Zn Si N N Si Zn N N Zn Si N N Si Zn N N Zn Si N N Si Zn N N Zn Si N N Si Zn N N Zn Si N Mn S Mn S Mn S Mn S Mn S Mn S Mn S Mn S Mn S Mn S Mn S Mn S Mn S Mn S Mn S Mn S Mn S Mn S Mn S Mn S Mn S Mn S Mn S Mn S Mn S Mn S Mn S Mn S", "substrate_atoms": 96, "positions_from_the_learned_potential_A": [[-2.0, 7.35, 7.64], [-2.59, 5.9, 8.14], [-0.12, 2.08, 7.93], [-4.22, 5.56, 8.03], [3.3, 4.92, 9.23], [2.5, 3.09, 9.32], [0.02, 10.07, 9.39], [0.48, 3.18, 9.56], [0.47, 0.56, 10.81], [-0.01, 7.47, 10.96], [-2.51, 5.68, 11.01], [-1.75, 7.56, 11.11], [0.77, 2.91, 12.36], [-0.0, 4.79, 12.52], [2.5, 2.99, 12.51], [2.99, 4.67, 12.69], [-2.03, 7.28, 13.91], [-2.51, 5.61, 14.08], [0.0, 2.18, 14.08], [-4.25, 5.52, 14.24], [3.28, 4.94, 15.48], [2.51, 3.05, 15.64], [-0.0, 10.08, 15.64], [0.48, 3.18, 15.81], [0.48, 0.56, 17.03], [-0.0, 7.46, 17.2], [-2.51, 5.67, 17.2], [-1.74, 7.55, 17.36], [0.77, 2.91, 18.6], [0.0, 4.79, 18.76], [2.51, 2.99, 18.76], [2.99, 4.67, 18.93], [-2.03, 7.28, 20.16], [-2.51, 5.61, 20.32], [0.0, 2.18, 20.33], [-4.25, 5.52, 20.47], [3.28, 4.94, 21.71], [2.52, 3.06, 21.87], [-0.01, 10.08, 21.87], [0.48, 3.18, 22.06], [0.48, 0.58, 23.25], [0.01, 7.46, 23.46], [-2.52, 5.7, 23.45], [-1.73, 7.54, 23.62], [0.79, 2.88, 24.87], [-0.04, 4.78, 24.91], [2.49, 3.16, 24.88], [3.01, 4.73, 25.06], [-2.0, 2.12, 7.64], [2.42, 5.9, 8.14], [-0.12, 7.31, 7.93], [0.8, 5.56, 8.03], [-1.72, 4.92, 9.23], [-2.52, 3.09, 9.32], [0.02, 4.84, 9.39], [0.48, 8.41, 9.56], [0.47, 5.79, 10.81], [-0.01, 2.24, 10.96], [2.51, 5.68, 11.01], [-1.75, 2.33, 11.11], [0.77, 8.14, 12.36], [-0.0, 10.02, 12.52], [-2.51, 2.99, 12.51], [-2.03, 4.67, 12.69], [2.99, 7.28, 13.91], [2.51, 5.61, 14.08], [0.0, 7.41, 14.08], [0.77, 5.52, 14.24], [-1.74, 4.94, 15.48], [-2.51, 3.05, 15.64], [-0.0, 4.85, 15.64], [0.48, 8.41, 15.81], [0.48, 5.79, 17.03], [-0.0, 2.23, 17.2], [2.51, 5.67, 17.2], [-1.74, 2.32, 17.36], [0.77, 8.13, 18.6], [0.0, 10.02, 18.76], [-2.51, 2.99, 18.76], [-2.03, 4.67, 18.93], [2.99, 7.28, 20.16], [2.51, 5.61, 20.32], [0.0, 7.41, 20.33], [0.77, 5.52, 20.47], [-1.74, 4.94, 21.71], [-2.5, 3.06, 21.87], [-0.01, 4.85, 21.87], [0.48, 8.41, 22.06], [0.48, 5.8, 23.25], [0.01, 2.23, 23.46], [2.5, 5.7, 23.45], [-1.73, 2.31, 23.62], [0.79, 8.11, 24.87], [-0.04, 10.01, 24.91], [-2.52, 3.16, 24.88], [-2.01, 4.73, 25.06], [0.39, 2.58, 42.57], [-4.63, 5.19, 42.76], [-2.12, 5.2, 42.58], [-2.12, 2.58, 42.76], [-4.63, 5.19, 40.14], [-2.12, 5.19, 40.05], [-2.12, 2.58, 40.14], [0.39, 2.58, 40.05], [-2.12, 5.2, 37.47], [-2.12, 2.58, 37.47], [0.39, 2.58, 37.47], [-4.63, 5.2, 37.47], [-2.11, 2.57, 34.89], [0.4, 2.57, 34.89], [-4.62, 5.19, 34.89], [-2.11, 5.19, 34.89], [0.41, 2.56, 32.3], [-4.61, 5.17, 32.3], [-2.1, 5.17, 32.3], [-2.1, 2.56, 32.3], [-4.62, 5.18, 29.73], [-2.11, 5.17, 29.69], [-2.11, 2.57, 29.75], [0.41, 2.56, 29.65], [-2.1, 5.16, 27.05], [-2.04, 2.45, 26.98], [0.45, 2.52, 26.96], [-4.58, 5.2, 27.19], [2.89, 5.2, 42.57], [-2.12, 7.81, 42.76], [0.39, 7.81, 42.58], [0.39, 5.19, 42.76], [-2.12, 7.81, 40.14], [0.39, 7.81, 40.05], [0.39, 5.19, 40.14], [2.9, 5.19, 40.05], [0.39, 7.81, 37.47], [0.39, 5.2, 37.47], [2.9, 5.2, 37.47], [-2.12, 7.81, 37.47], [0.4, 5.19, 34.89], [2.91, 5.19, 34.89], [-2.11, 7.8, 34.89], [0.4, 7.8, 34.89], [2.92, 5.17, 32.3], [-2.1, 7.79, 32.3], [0.41, 7.79, 32.3], [0.41, 5.17, 32.3], [-2.11, 7.8, 29.75], [0.41, 7.79, 29.65], [0.4, 5.18, 29.73], [2.91, 5.17, 29.69], [0.45, 7.75, 26.97], [0.44, 5.2, 27.19], [2.92, 5.16, 27.05], [-2.04, 7.68, 26.98]], "relaxed_positions_A": [[-2.0, 7.35, 7.64], [-2.59, 5.9, 8.14], [-0.12, 2.08, 7.93], [-4.22, 5.56, 8.03], [3.3, 4.92, 9.23], [2.5, 3.09, 9.32], [0.02, 10.07, 9.39], [0.48, 3.18, 9.56], [0.47, 0.56, 10.81], [-0.01, 7.47, 10.96], [-2.51, 5.68, 11.01], [-1.75, 7.56, 11.11], [0.77, 2.91, 12.36], [-0.0, 4.79, 12.52], [2.5, 2.99, 12.51], [2.99, 4.67, 12.69], [-2.03, 7.28, 13.91], [-2.51, 5.61, 14.08], [0.0, 2.18, 14.08], [-4.25, 5.52, 14.24], [3.28, 4.94, 15.48], [2.51, 3.05, 15.64], [-0.0, 10.08, 15.64], [0.48, 3.18, 15.81], [0.48, 0.56, 17.03], [-0.0, 7.46, 17.2], [-2.51, 5.67, 17.2], [-1.74, 7.55, 17.36], [0.77, 2.91, 18.6], [0.0, 4.79, 18.76], [2.51, 2.99, 18.76], [2.99, 4.67, 18.93], [-2.03, 7.28, 20.16], [-2.51, 5.61, 20.32], [0.0, 2.18, 20.33], [-4.25, 5.52, 20.48], [3.28, 4.94, 21.71], [2.51, 3.06, 21.88], [-0.01, 10.08, 21.87], [0.48, 3.18, 22.06], [0.48, 0.57, 23.26], [0.01, 7.46, 23.46], [-2.52, 5.7, 23.44], [-1.72, 7.54, 23.63], [0.79, 2.89, 24.86], [-0.04, 4.78, 24.92], [2.49, 3.14, 24.89], [3.0, 4.73, 25.06], [-2.0, 2.12, 7.64], [2.42, 5.9, 8.14], [-0.12, 7.31, 7.93], [0.8, 5.56, 8.03], [-1.72, 4.92, 9.23], [-2.52, 3.09, 9.32], [0.02, 4.84, 9.39], [0.48, 8.41, 9.56], [0.47, 5.79, 10.81], [-0.01, 2.24, 10.96], [2.51, 5.68, 11.01], [-1.75, 2.33, 11.11], [0.77, 8.14, 12.36], [-0.0, 10.02, 12.52], [-2.51, 2.99, 12.51], [-2.03, 4.67, 12.69], [2.99, 7.28, 13.91], [2.51, 5.61, 14.08], [0.0, 7.41, 14.08], [0.77, 5.52, 14.24], [-1.74, 4.94, 15.48], [-2.51, 3.05, 15.64], [-0.0, 4.85, 15.64], [0.48, 8.41, 15.81], [0.48, 5.79, 17.03], [-0.0, 2.23, 17.2], [2.51, 5.67, 17.2], [-1.74, 2.32, 17.36], [0.77, 8.13, 18.6], [0.0, 10.02, 18.76], [-2.51, 2.99, 18.76], [-2.03, 4.67, 18.93], [2.99, 7.28, 20.16], [2.51, 5.61, 20.32], [0.0, 7.41, 20.33], [0.77, 5.52, 20.48], [-1.74, 4.94, 21.71], [-2.5, 3.06, 21.88], [-0.01, 4.85, 21.87], [0.48, 8.41, 22.06], [0.48, 5.8, 23.26], [0.01, 2.23, 23.46], [2.5, 5.7, 23.44], [-1.72, 2.31, 23.63], [0.79, 8.12, 24.86], [-0.04, 10.01, 24.92], [-2.52, 3.14, 24.89], [-2.02, 4.73, 25.06], [0.36, 2.6, 42.56], [-4.66, 5.21, 42.75], [-2.15, 5.21, 42.56], [-2.15, 2.59, 42.75], [-4.66, 5.21, 40.12], [-2.15, 5.21, 40.04], [-2.15, 2.59, 40.12], [0.36, 2.59, 40.04], [-2.15, 5.21, 37.46], [-2.15, 2.6, 37.46], [0.36, 2.6, 37.46], [-4.66, 5.21, 37.46], [-2.14, 2.59, 34.87], [0.37, 2.59, 34.87], [-4.65, 5.2, 34.87], [-2.14, 5.2, 34.87], [0.38, 2.57, 32.29], [-4.64, 5.19, 32.29], [-2.13, 5.19, 32.29], [-2.13, 2.57, 32.29], [-4.61, 5.17, 29.72], [-2.11, 5.18, 29.7], [-2.11, 2.57, 29.75], [0.4, 2.57, 29.67], [-2.1, 5.18, 27.06], [-2.04, 2.45, 27.0], [0.44, 2.49, 26.98], [-4.58, 5.2, 27.21], [2.87, 5.21, 42.56], [-2.15, 7.82, 42.75], [0.36, 7.83, 42.56], [0.36, 5.21, 42.75], [-2.15, 7.82, 40.12], [0.36, 7.82, 40.04], [0.36, 5.21, 40.12], [2.87, 5.21, 40.04], [0.36, 7.83, 37.46], [0.36, 5.21, 37.46], [2.87, 5.21, 37.46], [-2.15, 7.83, 37.46], [0.37, 5.2, 34.87], [2.88, 5.2, 34.87], [-2.14, 7.81, 34.87], [0.37, 7.81, 34.87], [2.89, 5.19, 32.29], [-2.13, 7.8, 32.29], [0.38, 7.8, 32.29], [0.38, 5.19, 32.29], [-2.11, 7.8, 29.75], [0.4, 7.8, 29.67], [0.4, 5.17, 29.72], [2.91, 5.18, 29.7], [0.44, 7.71, 26.98], [0.44, 5.2, 27.21], [2.92, 5.18, 27.06], [-2.04, 7.68, 27.0]], "largest_force_eV_per_A": 0.033}, "run_times": ["structure search with the learned potential PET-MAD and D3 (152 atoms): 475 s on 16 vCPUs (AMD EPYC).", "r²SCAN+rVV10 potentials and edges of a bulk crystal in our DFT code, 2 runs (4 to 16 atoms): 5 to 8 s each on 16 vCPUs (AMD EPYC).", "HSE06 band edges of a bulk crystal in our DFT code, 2 runs (4 to 16 atoms): 10 to 12 s each on 16 vCPUs (Intel Xeon).", "r²SCAN+rVV10 relaxation of a slab in our DFT code, 5 runs (56 to 152 atoms): 55 to 377 s each on 16 vCPUs (AMD EPYC, Intel Xeon).", "r²SCAN+rVV10 single point of a slab in our DFT code, 2 runs (152 atoms): 163 to 164 s each on 60 vCPUs (AMD EPYC, Intel Xeon).", "r²SCAN+rVV10 single point of a slab in our DFT code, 3 runs (56 to 96 atoms): 64 to 96 s each on 16 vCPUs (AMD EPYC, Intel Xeon)."]}